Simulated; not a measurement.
{"series": "Thermal ALD from Ru(Me-amd)2(CO)2 and CH3OH", "what_changes": "the film or its face", "about": "These values are gathered from the members' own records, and the series may have further members that aren't given here. A pair of members is compared in the methods that have both. The methods disagree on it if two put it in opposite orders, each by more than any stated margin, and it's otherwise too close to tell if one is within that margin. Signs are counted likewise. A percentage is null where the mean size is within the margin. Agreement between methods doesn't show that they're right.", "quantities": [{"quantity": "the lowest temperature at which one dose of the precursor by itself leaves a C atom a nm² in broken ligands, in K", "methods_and_checks": ["Our own mean-field simulations of thermal ALD on one face of the film, every 25 °C from 50 to 650 °C, with rate constants from plane-wave DFT: rev-vdW-DF2's structures and vibrations, and each functional's single points. Doses are 10 Pa of the precursor for 2 s and 100 Pa of each co-reactant for 10 s. optB88-vdW is close kin to rev-vdW-DF2, and RPBE has no dispersion, which can give a molecule a false barrier to landing. The model has only the film's own surface and buries free carbon only where a quantity says so, so it can miss the decomposition that ends a real window. It assumes that by-products never return, so that an uphill cycle can run, that a dose of Si or B limits itself, and that just one layer of a compound film can react in a cycle, and mixes freely. It also assumes that H and a co-reactant's own species don't crowd the precursor's, though in DFT's layers they do. Many windows rest on that, so a note gives rev-vdW-DF2's value with shared crowding where it differs. Each cycle has its own list of steps, whose choice can change a carbon-bearing precursor's growth hundreds of times, and decide whether there is any. A full layer can jam, since a step's products need their whole size in it, which can give a false lack of growth. Growth can be very sensitive to those sizes: making one residue 7% smaller cut one cycle's a hundredfold, and giving fragments that differ only in H their own sizes, in place of one, moved some onsets by over 200 K, in several functionals alike. Growth counts as the film's where it's near its composition, the precursor doesn't go on depositing with its residues, and no one foreign solid stays favoured, with over one atom a nm² of its foreign elements on the face, through all the doses (in unlimited growth, the precursor's) of the last cycle, or of most of the last ones where they swing. One usually is after some dose, so a real film may be impure. Growth doesn't count as self-limited where a longer dose of the precursor, or of a co-reactant with Al or Zn, was found to raise the deposit steeply, to several layers. All four functionals put every checked deposition from a halide, a carbonyl or RuO4 too far uphill, by about half of its enthalpy's mean size, so a lack of growth, or etching, may be false even where they agree. This model missed our pass mark against published processes (70% of each outcome right, and temperatures within 50 K, better than guessing their median and 75% in order). So did an earlier version, whose cases guided its changes. It ran at its own doses, on flat faces, and is fitted to no case, but wasn't built blind to any. Growth counted, self-limited or not, at any temperature that the paper tried, unless one foreign solid stayed favoured. The figures are rev-vdW-DF2's. Its new cases are too few for a pass. Of 6 processes that grew the metal, it grew it in 3, but all of those are just old cases with one more dose. In 6 that grew an oxide or a nitride, it grew no metal, but nothing else either. For 7 precursors, its temperatures of decomposition were a mean 219 K from the published ones (42% of the absolute temperature; +162 K with its sign), or 120 K (23%; +40 K) if their carbon can become graphite, against 85 K for guessing their median. Many of the published ones are only upper bounds, and one is disputed. On the old cases, which are no test of the changes, it grew the metal in 19 of the 24 that did (RPBE in 4, and rev-vdW-DF2 in 2 if every adsorbate crowds every other), and wrongly in 3 of the 11 that didn't. It was off by 78 K (16%; +58 K) in 18 lowest reported temperatures of growth, against 47 K for guessing, and by 267 K (50%; +255 K) in 8 of decomposition, or 126 K (24%; +37 K) with graphite, against 86 K. Temperatures outside 50 to 650 °C count as those ends, and without graphite 9 of the 15 precursors didn't decompose below 650 °C. Most of the processes that grew the metal burn the ligands of Ru, Rh or Ir, and none confirms the model's growth from a chloride, or of a silicide or an aluminide. The model also missed our pass mark on published processes for Co, Cu, Ni, Pt, W and four nitrides, with no silicide or aluminide among them. They were listed beforehand, but the model was then changed after runs on closely related cycles, and a few weren't calculated. In rev-vdW-DF2 it grew the metal in 13 of 15 that did (7 if every adsorbate crowds every other, and 4 in RPBE), though two of those were only a Cu precursor's own decomposition. The count stayed at 13 until more of nitrogen's steps were added, which made it 14, but that came after these results had been seen, so the gain is no test. It grew the metal in just 2 of 12 more that had been set aside as poorer tests. It grew a conducting nitride in 2 of 10 that did, and only from 450 °C. Of 28 that gave an oxide, another nitride or nothing, it wrongly grew the conductor in 11 (4 with that crowding), and nothing in 14. With O₂ or O₃ as the only co-reactant, all 12 processes of Co, Cu, Ni and W really gave oxides, but it gave the metal in 7. It was off by a mean 122 K (23% of the absolute temperature; +89 K with its sign) in 11 lowest reported temperatures of growth, most of all on the nitrides, against 79 K for guessing their median. In 11 temperatures of decomposition, many only bounds and none on Cu or Ni, it was off by 264 K (51%; +264 K), or 135 K (26%; +84 K) with graphite, against 66 K. Those figures count as 650 °C the 2 that didn't grow below that, and the 7 that didn't decompose (1 with graphite)."], "members": [{"member": "Ru(0001)", "note": "Perhaps lower in rev-vdW-DF2, r²SCAN+rVV10, optB88-vdW and RPBE. As the precursor lands, a ligand already lets go of much of its hold on the metal, so its binding includes that, and its first barriers aren't those of the whole molecule. Whether a search finds such a form is partly chance, and can make similar precursors' binding differ by over 2 eV. The precursor's carbon has no sink in the model's main runs, so any that stays shuts the face, and limits the growth by assumption. A lack of deposition by the precursor alone, or a window's upper end, is therefore no sign that it's stable. In the other limit, if its carbon can also become graphite with no barrier, which may be too easy, the precursor alone first goes on depositing at 175 °C in rev-vdW-DF2. Only bare C atoms and chains become graphite, so any other fragments can jam the face, and delay that by over 100 K.", "rev-vdW-DF2": 323.0, "r²SCAN+rVV10": 323.0, "optB88-vdW": 323.0, "RPBE": 323.0}, {"member": "Ru(10-11)", "note": "Perhaps lower in rev-vdW-DF2, r²SCAN+rVV10, optB88-vdW and RPBE. As the precursor lands, a ligand already lets go of much of its hold on the metal, so its binding includes that, and its first barriers aren't those of the whole molecule. Whether a search finds such a form is partly chance, and can make similar precursors' binding differ by over 2 eV. The precursor's carbon has no sink in the model's main runs, so any that stays shuts the face, and limits the growth by assumption. A lack of deposition by the precursor alone, or a window's upper end, is therefore no sign that it's stable. In the other limit, if its carbon can also become graphite with no barrier, which may be too easy, the precursor alone first goes on depositing at 125 °C in rev-vdW-DF2. Only bare C atoms and chains become graphite, so any other fragments can jam the face, and delay that by over 100 K.", "rev-vdW-DF2": 323.0, "r²SCAN+rVV10": 323.0, "optB88-vdW": 323.0, "RPBE": 323.0}, {"member": "Ru(10-15)", "note": "Perhaps lower in rev-vdW-DF2, r²SCAN+rVV10, optB88-vdW and RPBE. In the model all sites are alike, and each fragment and top has the best place that was found, so on this face every site can act as the step's edge, and the terraces have no paths of their own. As the precursor lands, a ligand already lets go of much of its hold on the metal, so its binding includes that, and its first barriers aren't those of the whole molecule. Whether a search finds such a form is partly chance, and can make similar precursors' binding differ by over 2 eV. The precursor's carbon has no sink in the model's main runs, so any that stays shuts the face, and limits the growth by assumption. A lack of deposition by the precursor alone, or a window's upper end, is therefore no sign that it's stable. In the other limit, if its carbon can also become graphite with no barrier, which may be too easy, the precursor alone first goes on depositing at 125 °C in rev-vdW-DF2. Only bare C atoms and chains become graphite, so any other fragments can jam the face, and delay that by over 100 K.", "rev-vdW-DF2": 323.0, "r²SCAN+rVV10": 323.0, "optB88-vdW": 323.0, "RPBE": 323.0}], "agreement": {"margin": 25.0, "all methods but RPBE": {"on_each_member's_sign": {"agree": 3, "disagree": 0}, "on_each_pair's_order": {"agree": 0, "disagree": 0, "too_close_to_tell": 3}}, "all methods": {"on_each_member's_sign": {"agree": 3, "disagree": 0}, "on_each_pair's_order": {"agree": 0, "disagree": 0, "too_close_to_tell": 3}}, "r²SCAN+rVV10 against rev-vdW-DF2": {"on_each_member's_sign": {"agree": 3, "disagree": 0}, "on_each_pair's_order": {"agree": 0, "disagree": 0, "too_close_to_tell": 3}, "mean_difference": 0.0, "mean_absolute_difference_as_percent_of_the_mean_size": 0.0, "mean_absolute_difference_in_changes_between_members_as_percent_of_their_mean_size": null}, "optB88-vdW against rev-vdW-DF2": {"on_each_member's_sign": {"agree": 3, "disagree": 0}, "on_each_pair's_order": {"agree": 0, "disagree": 0, "too_close_to_tell": 3}, "mean_difference": 0.0, "mean_absolute_difference_as_percent_of_the_mean_size": 0.0, "mean_absolute_difference_in_changes_between_members_as_percent_of_their_mean_size": null}, "RPBE against rev-vdW-DF2": {"on_each_member's_sign": {"agree": 3, "disagree": 0}, "on_each_pair's_order": {"agree": 0, "disagree": 0, "too_close_to_tell": 3}, "mean_difference": 0.0, "mean_absolute_difference_as_percent_of_the_mean_size": 0.0, "mean_absolute_difference_in_changes_between_members_as_percent_of_their_mean_size": null}}}, {"quantity": "the lowest temperature at which the precursor by itself goes on depositing if its carbon can also become graphite with no barrier, in K", "methods_and_checks": ["Our own mean-field simulations of thermal ALD on one face of the film, every 25 °C from 50 to 650 °C, with rate constants from plane-wave DFT: rev-vdW-DF2's structures and vibrations, and each functional's single points. Doses are 10 Pa of the precursor for 2 s and 100 Pa of each co-reactant for 10 s. optB88-vdW is close kin to rev-vdW-DF2, and RPBE has no dispersion, which can give a molecule a false barrier to landing. The model has only the film's own surface and buries free carbon only where a quantity says so, so it can miss the decomposition that ends a real window. It assumes that by-products never return, so that an uphill cycle can run, that a dose of Si or B limits itself, and that just one layer of a compound film can react in a cycle, and mixes freely. It also assumes that H and a co-reactant's own species don't crowd the precursor's, though in DFT's layers they do. Many windows rest on that, so a note gives rev-vdW-DF2's value with shared crowding where it differs. Each cycle has its own list of steps, whose choice can change a carbon-bearing precursor's growth hundreds of times, and decide whether there is any. A full layer can jam, since a step's products need their whole size in it, which can give a false lack of growth. Growth can be very sensitive to those sizes: making one residue 7% smaller cut one cycle's a hundredfold, and giving fragments that differ only in H their own sizes, in place of one, moved some onsets by over 200 K, in several functionals alike. Growth counts as the film's where it's near its composition, the precursor doesn't go on depositing with its residues, and no one foreign solid stays favoured, with over one atom a nm² of its foreign elements on the face, through all the doses (in unlimited growth, the precursor's) of the last cycle, or of most of the last ones where they swing. One usually is after some dose, so a real film may be impure. Growth doesn't count as self-limited where a longer dose of the precursor, or of a co-reactant with Al or Zn, was found to raise the deposit steeply, to several layers. All four functionals put every checked deposition from a halide, a carbonyl or RuO4 too far uphill, by about half of its enthalpy's mean size, so a lack of growth, or etching, may be false even where they agree. This model missed our pass mark against published processes (70% of each outcome right, and temperatures within 50 K, better than guessing their median and 75% in order). So did an earlier version, whose cases guided its changes. It ran at its own doses, on flat faces, and is fitted to no case, but wasn't built blind to any. Growth counted, self-limited or not, at any temperature that the paper tried, unless one foreign solid stayed favoured. The figures are rev-vdW-DF2's. Its new cases are too few for a pass. Of 6 processes that grew the metal, it grew it in 3, but all of those are just old cases with one more dose. In 6 that grew an oxide or a nitride, it grew no metal, but nothing else either. For 7 precursors, its temperatures of decomposition were a mean 219 K from the published ones (42% of the absolute temperature; +162 K with its sign), or 120 K (23%; +40 K) if their carbon can become graphite, against 85 K for guessing their median. Many of the published ones are only upper bounds, and one is disputed. On the old cases, which are no test of the changes, it grew the metal in 19 of the 24 that did (RPBE in 4, and rev-vdW-DF2 in 2 if every adsorbate crowds every other), and wrongly in 3 of the 11 that didn't. It was off by 78 K (16%; +58 K) in 18 lowest reported temperatures of growth, against 47 K for guessing, and by 267 K (50%; +255 K) in 8 of decomposition, or 126 K (24%; +37 K) with graphite, against 86 K. Temperatures outside 50 to 650 °C count as those ends, and without graphite 9 of the 15 precursors didn't decompose below 650 °C. Most of the processes that grew the metal burn the ligands of Ru, Rh or Ir, and none confirms the model's growth from a chloride, or of a silicide or an aluminide. The model also missed our pass mark on published processes for Co, Cu, Ni, Pt, W and four nitrides, with no silicide or aluminide among them. They were listed beforehand, but the model was then changed after runs on closely related cycles, and a few weren't calculated. In rev-vdW-DF2 it grew the metal in 13 of 15 that did (7 if every adsorbate crowds every other, and 4 in RPBE), though two of those were only a Cu precursor's own decomposition. The count stayed at 13 until more of nitrogen's steps were added, which made it 14, but that came after these results had been seen, so the gain is no test. It grew the metal in just 2 of 12 more that had been set aside as poorer tests. It grew a conducting nitride in 2 of 10 that did, and only from 450 °C. Of 28 that gave an oxide, another nitride or nothing, it wrongly grew the conductor in 11 (4 with that crowding), and nothing in 14. With O₂ or O₃ as the only co-reactant, all 12 processes of Co, Cu, Ni and W really gave oxides, but it gave the metal in 7. It was off by a mean 122 K (23% of the absolute temperature; +89 K with its sign) in 11 lowest reported temperatures of growth, most of all on the nitrides, against 79 K for guessing their median. In 11 temperatures of decomposition, many only bounds and none on Cu or Ni, it was off by 264 K (51%; +264 K), or 135 K (26%; +84 K) with graphite, against 66 K. Those figures count as 650 °C the 2 that didn't grow below that, and the 7 that didn't decompose (1 with graphite)."], "members": [{"member": "Ru(0001)", "note": "No temperature can be given in RPBE. As the precursor lands, a ligand already lets go of much of its hold on the metal, so its binding includes that, and its first barriers aren't those of the whole molecule. Whether a search finds such a form is partly chance, and can make similar precursors' binding differ by over 2 eV. The precursor's carbon has no sink in the model's main runs, so any that stays shuts the face, and limits the growth by assumption. A lack of deposition by the precursor alone, or a window's upper end, is therefore no sign that it's stable. In the other limit, if its carbon can also become graphite with no barrier, which may be too easy, the precursor alone first goes on depositing at 175 °C in rev-vdW-DF2. Only bare C atoms and chains become graphite, so any other fragments can jam the face, and delay that by over 100 K.", "rev-vdW-DF2": 448.0, "r²SCAN+rVV10": 473.0, "optB88-vdW": 448.0}, {"member": "Ru(10-11)", "note": "No temperature can be given in RPBE. With shared crowding, 423 K. As the precursor lands, a ligand already lets go of much of its hold on the metal, so its binding includes that, and its first barriers aren't those of the whole molecule. Whether a search finds such a form is partly chance, and can make similar precursors' binding differ by over 2 eV. The precursor's carbon has no sink in the model's main runs, so any that stays shuts the face, and limits the growth by assumption. A lack of deposition by the precursor alone, or a window's upper end, is therefore no sign that it's stable. In the other limit, if its carbon can also become graphite with no barrier, which may be too easy, the precursor alone first goes on depositing at 125 °C in rev-vdW-DF2. Only bare C atoms and chains become graphite, so any other fragments can jam the face, and delay that by over 100 K.", "rev-vdW-DF2": 398.0, "r²SCAN+rVV10": 448.0, "optB88-vdW": 398.0}, {"member": "Ru(10-15)", "note": "With shared crowding, 348 K. In the model all sites are alike, and each fragment and top has the best place that was found, so on this face every site can act as the step's edge, and the terraces have no paths of their own. As the precursor lands, a ligand already lets go of much of its hold on the metal, so its binding includes that, and its first barriers aren't those of the whole molecule. Whether a search finds such a form is partly chance, and can make similar precursors' binding differ by over 2 eV. The precursor's carbon has no sink in the model's main runs, so any that stays shuts the face, and limits the growth by assumption. A lack of deposition by the precursor alone, or a window's upper end, is therefore no sign that it's stable. In the other limit, if its carbon can also become graphite with no barrier, which may be too easy, the precursor alone first goes on depositing at 125 °C in rev-vdW-DF2. Only bare C atoms and chains become graphite, so any other fragments can jam the face, and delay that by over 100 K.", "rev-vdW-DF2": 398.0, "r²SCAN+rVV10": 423.0, "optB88-vdW": 448.0, "RPBE": 398.0}], "agreement": {"margin": 25.0, "all methods but RPBE": {"on_each_member's_sign": {"agree": 3, "disagree": 0}, "on_each_pair's_order": {"agree": 0, "disagree": 0, "too_close_to_tell": 3}}, "all methods": {"on_each_member's_sign": {"agree": 3, "disagree": 0}, "on_each_pair's_order": {"agree": 0, "disagree": 0, "too_close_to_tell": 3}}, "r²SCAN+rVV10 against rev-vdW-DF2": {"on_each_member's_sign": {"agree": 3, "disagree": 0}, "on_each_pair's_order": {"agree": 1, "disagree": 0, "too_close_to_tell": 2}, "mean_difference": 33.3, "mean_absolute_difference_as_percent_of_the_mean_size": 8.0, "mean_absolute_difference_in_changes_between_members_as_percent_of_their_mean_size": 50.0}, "optB88-vdW against rev-vdW-DF2": {"on_each_member's_sign": {"agree": 3, "disagree": 0}, "on_each_pair's_order": {"agree": 1, "disagree": 0, "too_close_to_tell": 2}, "mean_difference": 16.7, "mean_absolute_difference_as_percent_of_the_mean_size": 4.0, "mean_absolute_difference_in_changes_between_members_as_percent_of_their_mean_size": 100.0}}}, {"quantity": "the width of the film's window of self-limited growth up to 400 °C, in K (25 for each temperature in it)", "methods_and_checks": ["Our own mean-field simulations of thermal ALD on one face of the film, every 25 °C from 50 to 650 °C, with rate constants from plane-wave DFT: rev-vdW-DF2's structures and vibrations, and each functional's single points. Doses are 10 Pa of the precursor for 2 s and 100 Pa of each co-reactant for 10 s. optB88-vdW is close kin to rev-vdW-DF2, and RPBE has no dispersion, which can give a molecule a false barrier to landing. The model has only the film's own surface and buries free carbon only where a quantity says so, so it can miss the decomposition that ends a real window. It assumes that by-products never return, so that an uphill cycle can run, that a dose of Si or B limits itself, and that just one layer of a compound film can react in a cycle, and mixes freely. It also assumes that H and a co-reactant's own species don't crowd the precursor's, though in DFT's layers they do. Many windows rest on that, so a note gives rev-vdW-DF2's value with shared crowding where it differs. Each cycle has its own list of steps, whose choice can change a carbon-bearing precursor's growth hundreds of times, and decide whether there is any. A full layer can jam, since a step's products need their whole size in it, which can give a false lack of growth. Growth can be very sensitive to those sizes: making one residue 7% smaller cut one cycle's a hundredfold, and giving fragments that differ only in H their own sizes, in place of one, moved some onsets by over 200 K, in several functionals alike. Growth counts as the film's where it's near its composition, the precursor doesn't go on depositing with its residues, and no one foreign solid stays favoured, with over one atom a nm² of its foreign elements on the face, through all the doses (in unlimited growth, the precursor's) of the last cycle, or of most of the last ones where they swing. One usually is after some dose, so a real film may be impure. Growth doesn't count as self-limited where a longer dose of the precursor, or of a co-reactant with Al or Zn, was found to raise the deposit steeply, to several layers. All four functionals put every checked deposition from a halide, a carbonyl or RuO4 too far uphill, by about half of its enthalpy's mean size, so a lack of growth, or etching, may be false even where they agree. This model missed our pass mark against published processes (70% of each outcome right, and temperatures within 50 K, better than guessing their median and 75% in order). So did an earlier version, whose cases guided its changes. It ran at its own doses, on flat faces, and is fitted to no case, but wasn't built blind to any. Growth counted, self-limited or not, at any temperature that the paper tried, unless one foreign solid stayed favoured. The figures are rev-vdW-DF2's. Its new cases are too few for a pass. Of 6 processes that grew the metal, it grew it in 3, but all of those are just old cases with one more dose. In 6 that grew an oxide or a nitride, it grew no metal, but nothing else either. For 7 precursors, its temperatures of decomposition were a mean 219 K from the published ones (42% of the absolute temperature; +162 K with its sign), or 120 K (23%; +40 K) if their carbon can become graphite, against 85 K for guessing their median. Many of the published ones are only upper bounds, and one is disputed. On the old cases, which are no test of the changes, it grew the metal in 19 of the 24 that did (RPBE in 4, and rev-vdW-DF2 in 2 if every adsorbate crowds every other), and wrongly in 3 of the 11 that didn't. It was off by 78 K (16%; +58 K) in 18 lowest reported temperatures of growth, against 47 K for guessing, and by 267 K (50%; +255 K) in 8 of decomposition, or 126 K (24%; +37 K) with graphite, against 86 K. Temperatures outside 50 to 650 °C count as those ends, and without graphite 9 of the 15 precursors didn't decompose below 650 °C. Most of the processes that grew the metal burn the ligands of Ru, Rh or Ir, and none confirms the model's growth from a chloride, or of a silicide or an aluminide. The model also missed our pass mark on published processes for Co, Cu, Ni, Pt, W and four nitrides, with no silicide or aluminide among them. They were listed beforehand, but the model was then changed after runs on closely related cycles, and a few weren't calculated. In rev-vdW-DF2 it grew the metal in 13 of 15 that did (7 if every adsorbate crowds every other, and 4 in RPBE), though two of those were only a Cu precursor's own decomposition. The count stayed at 13 until more of nitrogen's steps were added, which made it 14, but that came after these results had been seen, so the gain is no test. It grew the metal in just 2 of 12 more that had been set aside as poorer tests. It grew a conducting nitride in 2 of 10 that did, and only from 450 °C. Of 28 that gave an oxide, another nitride or nothing, it wrongly grew the conductor in 11 (4 with that crowding), and nothing in 14. With O₂ or O₃ as the only co-reactant, all 12 processes of Co, Cu, Ni and W really gave oxides, but it gave the metal in 7. It was off by a mean 122 K (23% of the absolute temperature; +89 K with its sign) in 11 lowest reported temperatures of growth, most of all on the nitrides, against 79 K for guessing their median. In 11 temperatures of decomposition, many only bounds and none on Cu or Ni, it was off by 264 K (51%; +264 K), or 135 K (26%; +84 K) with graphite, against 66 K. Those figures count as 650 °C the 2 that didn't grow below that, and the 7 that didn't decompose (1 with graphite)."], "members": [{"member": "Ru(0001)", "note": "As the precursor lands, a ligand already lets go of much of its hold on the metal, so its binding includes that, and its first barriers aren't those of the whole molecule. Whether a search finds such a form is partly chance, and can make similar precursors' binding differ by over 2 eV. The precursor's carbon has no sink in the model's main runs, so any that stays shuts the face, and limits the growth by assumption. A lack of deposition by the precursor alone, or a window's upper end, is therefore no sign that it's stable. In the other limit, if its carbon can also become graphite with no barrier, which may be too easy, the precursor alone first goes on depositing at 175 °C in rev-vdW-DF2. Only bare C atoms and chains become graphite, so any other fragments can jam the face, and delay that by over 100 K.", "rev-vdW-DF2": 0.0, "r²SCAN+rVV10": 0.0, "optB88-vdW": 0.0, "RPBE": 0.0}, {"member": "Ru(10-11)", "note": "As the precursor lands, a ligand already lets go of much of its hold on the metal, so its binding includes that, and its first barriers aren't those of the whole molecule. Whether a search finds such a form is partly chance, and can make similar precursors' binding differ by over 2 eV. The precursor's carbon has no sink in the model's main runs, so any that stays shuts the face, and limits the growth by assumption. A lack of deposition by the precursor alone, or a window's upper end, is therefore no sign that it's stable. In the other limit, if its carbon can also become graphite with no barrier, which may be too easy, the precursor alone first goes on depositing at 125 °C in rev-vdW-DF2. Only bare C atoms and chains become graphite, so any other fragments can jam the face, and delay that by over 100 K.", "rev-vdW-DF2": 0.0, "r²SCAN+rVV10": 0.0, "optB88-vdW": 0.0, "RPBE": 0.0}, {"member": "Ru(10-15)", "note": "In the model all sites are alike, and each fragment and top has the best place that was found, so on this face every site can act as the step's edge, and the terraces have no paths of their own. As the precursor lands, a ligand already lets go of much of its hold on the metal, so its binding includes that, and its first barriers aren't those of the whole molecule. Whether a search finds such a form is partly chance, and can make similar precursors' binding differ by over 2 eV. The precursor's carbon has no sink in the model's main runs, so any that stays shuts the face, and limits the growth by assumption. A lack of deposition by the precursor alone, or a window's upper end, is therefore no sign that it's stable. In the other limit, if its carbon can also become graphite with no barrier, which may be too easy, the precursor alone first goes on depositing at 125 °C in rev-vdW-DF2. Only bare C atoms and chains become graphite, so any other fragments can jam the face, and delay that by over 100 K. Growth counts as self-limited at 75 to 125 and 325 °C in optB88-vdW; 275 to 375 °C in RPBE, though it's unlimited at a lower temperature. Only thresholds tell the two apart, so it may still rise in step with the dose. At 100 to 125 °C in optB88-vdW the cycles don't settle, but swing, and their mean is given. Such swings need the model's uniform layer, and may not be real.", "rev-vdW-DF2": 0.0, "r²SCAN+rVV10": 0.0, "optB88-vdW": 0.0, "RPBE": 75.0}], "agreement": {"margin": 25.0, "all methods but RPBE": {"on_each_member's_sign": {"agree": 0, "disagree": 0, "too_close_to_tell": 3}, "on_each_pair's_order": {"agree": 0, "disagree": 0, "too_close_to_tell": 3}}, "all methods": {"on_each_member's_sign": {"agree": 0, "disagree": 0, "too_close_to_tell": 3}, "on_each_pair's_order": {"agree": 0, "disagree": 0, "too_close_to_tell": 3}}, "r²SCAN+rVV10 against rev-vdW-DF2": {"on_each_member's_sign": {"agree": 0, "disagree": 0, "too_close_to_tell": 3}, "on_each_pair's_order": {"agree": 0, "disagree": 0, "too_close_to_tell": 3}, "mean_difference": 0.0, "mean_absolute_difference_as_percent_of_the_mean_size": null, "mean_absolute_difference_in_changes_between_members_as_percent_of_their_mean_size": null}, "optB88-vdW against rev-vdW-DF2": {"on_each_member's_sign": {"agree": 0, "disagree": 0, "too_close_to_tell": 3}, "on_each_pair's_order": {"agree": 0, "disagree": 0, "too_close_to_tell": 3}, "mean_difference": 0.0, "mean_absolute_difference_as_percent_of_the_mean_size": null, "mean_absolute_difference_in_changes_between_members_as_percent_of_their_mean_size": null}, "RPBE against rev-vdW-DF2": {"on_each_member's_sign": {"agree": 0, "disagree": 0, "too_close_to_tell": 3}, "on_each_pair's_order": {"agree": 0, "disagree": 0, "too_close_to_tell": 3}, "mean_difference": 25.0, "mean_absolute_difference_as_percent_of_the_mean_size": null, "mean_absolute_difference_in_changes_between_members_as_percent_of_their_mean_size": null}}}]}